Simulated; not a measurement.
{"material": "Pm-3m HfRu(100) on P4/nmm AgLaOS(001)", "family": "metals on semiconductors and insulators", "design": {"substrate": "AgLaOS", "film": "HfRu", "fit": 1}, "method": "One abrupt interface between two stoichiometric slabs in vacuum, at 0 K, with the film strained to the substrate. Indices are on the axes of each space group's standard setting. Each crystal was relaxed beforehand in r²SCAN+rVV10 in VASP. The learned potential PET-MAD ranked its faces and endings, and with D3 chose the arrangement, and but for magnetic metals and some other magnets set the film's thinning and inner displacements and each slab's far face, which DFT holds as they are. r²SCAN+rVV10 in our DFT code (PAW, 480 eV, dipole correction) relaxed up to 6 Å on each side of the interface, and the same atoms of each slab alone, for up to three pairs of endings. The values are those of the pair with the highest work of separation less the cost of its two cuts, which is the potential's less what the bare slabs gain in DFT. Band edges are those of the unstrained bulk crystals in HSE06, plus any spin–orbit shift from r²SCAN in VASP, lined up by the atoms' potentials in each slab's middle, and followed to the interface along any field there.", "check_against_measurements": {"summary": "The barriers were compared with published measurements on 249 pairs, whatever face was measured and with a pair's two barriers related by its measured gap, and were 0.45 eV off for electrons and 0.53 for holes (root mean square), with the largest misses on wide gaps. Their differences between two substrates under one metal beat predicting none, though for electrons only narrowly without the gaps of over 5 eV, but those between two metals on one substrate didn't: they were 0.44 eV off against 0.38, though 70% of those measured at 0.2 eV or more had the right sign. The works were compared with those of 62 pairs, mostly from liquid drops on ceramics or glass and then raised by 28% (the median by which the solid metals' calculated surface energies exceed their liquids' measured surface tensions), and were 0.76 J/m² too high on average, most of all on nitrides, SiC and diamond, and their differences were worse than predicting none (1.04 against 0.54 J/m²). The dipole is unchecked. Where two metals' barriers were calculated to differ by 0.65 eV or more, the measured difference was typically a third of that, so a ranking of metals is the calculation's, and may not hold in real contacts. The 25 electron barriers that were calculated at 0.6 eV or less, with 1.5 eV or more for holes, were 0.5 eV too low on average. About a fifth of the library was added after this comparison: most of its magnets, ordered alloys and semimetals, every crystal of over 24 atoms, and those with Pr, Nd or a noble gas. Eleven electron barriers with those metals, seven of them Cr's, were then 0.77 eV off, or 0.43 without Cr on BN, which was 2.2 eV too low. Three more were stopped unfinished.", "properties": {"electron barrier": {"bar": "missed, with an error in a change of substrate of 0.63 eV, against a bar of 0.40 and 1.31 for predicting no change", "least_change_taken_as_resolved": "0.65 eV"}, "hole barrier": {"bar": "missed, with an error in a change of substrate of 0.80 eV, against a bar of 0.40 and 1.71 for predicting no change", "least_change_taken_as_resolved": "0.8 eV"}}, "failed": {"a barrier's change between two metals on one substrate": "an error of 0.44 eV, against a bar of 0.40 and 0.38 for predicting no change", "work of separation": "an error in a change of 1.04 J/m², against a bar of 0.45 and 0.54 for predicting no change"}}, "warnings": ["Nothing tests how far the two crystals would react in time, or whether this interface could be grown. Other faces, endings or oxygen contents can give very different values."], "caution": "Some of these results are doubtful; see the notes after them.", "substrate": {"formula": "AgLaOS", "space_group": "P4/nmm", "lattice_lengths_A": [4.052, 4.052, 9.009], "face": "(001)", "cells_in_the_ending": 1, "outer_planes_before_relaxing": "Ag, S at 1.7 Å (the cut goes through a plane of Ag₂, and leaves it partly filled, with Ag)", "on_the_relaxed_bare_face": "each element's outermost atom lies at a depth of 0.0 Å for S, 1.5 Å for Ag, 5.0 Å for La and 6.2 Å for O", "hse06_gap_eV": 2.39, "r2scan_rvv10_gap_without_spin_orbit_coupling_eV": 1.77, "spin_orbit_coupling_included": true, "bare_ionisation_energy_eV": 6.86, "bare_electron_affinity_eV": 4.47}, "film": {"formula": "HfRu", "space_group": "Pm-3m", "lattice_lengths_A": [3.219, 3.219, 3.219], "face": "(100)", "cells_in_the_ending": 1, "outer_planes_before_relaxing": "Hf, Ru at 1.6 Å", "on_the_relaxed_bare_face": "each element's outermost atom lies at a depth of 0.0 Å for Hf and 1.5 Å for Ru", "note": "The lattice lengths are the unstrained crystal's, and the bare levels the strained film's.", "bare_work_function_eV": 4.43}, "fit": "8 cells of HfRu(100) on 5 of AgLaOS(001), with [01-1] along [120], in 82.1 Å² and 144 atoms; the film is strained by −0.5% and −0.5% in the plane and +0.4% along its normal", "values": {"electron_barrier_eV": -0.01, "hole_barrier_eV": 2.4, "work_of_separation_J_per_m2": 3.06, "shortest_distance_across_A": 2.54, "interface_dipole_eV": -0.03}, "standard_errors": {"electron_barrier_eV": 0.2, "hole_barrier_eV": 0.2, "interface_dipole_eV": 0.2}, "definitions": {"electron_barrier_eV": "The substrate's conduction edge less the Fermi level.", "hole_barrier_eV": "The Fermi level less the substrate's valence edge.", "work_of_separation_J_per_m2": "The energy to part the interface into two relaxed slabs, with the film still strained.", "shortest_distance_across_A": "The shortest distance between an atom of the substrate and one of the film.", "interface_dipole_eV": "How far joining raises the film's levels against the substrate's, from where a common vacuum level puts them.", "standard_errors": "Rough allowances for tied endings, a field in a slab, charge in r²SCAN's bands or a semimetal's gap on the k-mesh. They aren't statistical, and leave out the method's own error."}, "search": ["the learned potential PET-MAD, with D3's dispersion, relaxed 32 placings of 2 pairs of endings, and has a work of separation of 3.26 J/m² for this one", "AgLaOS ends, before relaxing and in one cell of its face, in Ag, S at 1.7 Å (the cut goes through a plane of Ag₂, and leaves it partly filled, with Ag)", "HfRu ends, before relaxing and in one cell of its face, in Hf, Ru at 1.6 Å"], "other_endings": ["in the same DFT with HfRu ending in Ru, Hf at 1.6 Å, which ranks 1.13 J/m² behind: electron barrier 0.40 eV, hole barrier 1.99 eV, dipole −0.88 eV and work of separation 2.27 J/m², with a bare work function of 4.00 eV for HfRu and Ru–S nearest across (its joined cell's furthest atom, of Ag, moved 2.53 Å; less sure, for a rearranged joined cell, a rearranged bare slab and the start of a reaction or of mixing)"], "bonding": "shortest distance across 2.54 Å (Hf–S, the film's atom first); contacts within 1.17 times their covalent radii and 0.7 Å of both atoms' shortest: Hf–S 14.6 per nm² at 2.54–2.82 Å, Hf–Ag 21.9 per nm² at 2.72–3.29 Å, Ru–Ag 2.4 per nm² at 3.17–3.29 Å", "structure": {"cell_A": [[4.052, 8.104, 0.0], [-8.104, 4.052, 0.0], [0.0, 0.0, 43.2]], "symbols": "Ag S La O O La S Ag Ag S La O O La S Ag Ag S La O O La S Ag Ag S La O O La S Ag Ag S La O O La S Ag Ag S La O O La S Ag Ag S La O O La S Ag Ag S La O O La S Ag Ag S La O O La S Ag Ag S La O O La S Ag Ru Hf Ru Hf Ru Hf Ru Hf Ru Hf Ru Hf Ru Hf Ru Hf Ru Hf Ru Hf Ru Hf Ru Hf Ru Hf Ru Hf Ru Hf Ru Hf Ru Hf Ru Hf Ru Hf Ru Hf Ru Hf Ru Hf Ru Hf Ru Hf Ru Hf Ru Hf Ru Hf Ru Hf Ru Hf Ru Hf Ru Hf Ru Hf", "substrate_atoms": 80, "positions_from_the_learned_potential_A": [[-4.05, 4.05, 6.61], [-4.06, 6.07, 7.81], [-2.03, 4.05, 9.46], [-4.05, 4.05, 10.65], [-2.03, 6.08, 10.68], [-4.05, 6.08, 11.91], [-2.03, 4.05, 13.44], [-4.05, 4.05, 15.18], [-2.03, 6.08, 15.18], [-4.05, 6.08, 16.92], [-2.03, 4.05, 18.45], [-4.06, 4.05, 19.78], [-2.03, 6.09, 19.8], [-4.08, 6.09, 20.98], [-4.28, 3.96, 23.29], [-1.85, 4.08, 23.16], [-4.05, 8.1, 6.61], [-4.06, 10.12, 7.81], [-2.03, 8.1, 9.46], [-4.05, 8.1, 10.65], [-2.03, 10.13, 10.68], [-4.05, 10.13, 11.91], [-2.03, 8.1, 13.44], [-4.05, 8.1, 15.18], [-2.03, 10.13, 15.18], [-4.05, 10.13, 16.92], [-2.03, 8.1, 18.45], [-4.02, 8.07, 19.65], [-2.0, 10.12, 19.74], [-4.06, 10.07, 20.79], [-3.47, 7.22, 23.88], [2.7, 6.57, 23.41], [-4.05, 12.15, 6.61], [-0.01, 2.02, 7.81], [-6.08, 4.05, 9.46], [4.05, 8.1, 10.65], [-6.08, 6.08, 10.68], [-0.0, 2.03, 11.91], [-6.08, 4.05, 13.44], [0.0, 0.0, 15.18], [-6.08, 6.08, 15.18], [-0.0, 2.03, 16.92], [-6.08, 4.05, 18.45], [-8.1, 4.06, 19.73], [-6.06, 6.05, 19.7], [0.02, 2.08, 20.84], [-2.91, 10.77, 23.35], [-6.81, 6.24, 23.81], [0.0, 4.05, 6.61], [-0.01, 6.07, 7.81], [2.02, 4.05, 9.46], [-0.0, 4.05, 10.65], [2.03, 6.08, 10.68], [-0.0, 6.08, 11.91], [2.03, 4.05, 13.44], [-0.0, 4.05, 15.18], [2.03, 6.08, 15.18], [-0.0, 6.08, 16.92], [2.03, 4.05, 18.45], [-0.02, 4.07, 19.66], [2.01, 6.1, 19.65], [0.03, 6.07, 20.91], [-6.05, 8.14, 22.23], [0.42, 5.2, 23.92], [0.0, 8.1, 6.61], [-0.01, 10.12, 7.81], [2.02, 8.1, 9.46], [-0.0, 8.1, 10.65], [-2.03, 2.03, 10.68], [-4.05, 2.03, 11.91], [2.03, 8.1, 13.44], [-0.0, 8.1, 15.18], [-2.03, 2.03, 15.18], [-4.05, 2.03, 16.92], [2.03, 8.1, 18.45], [0.01, 8.12, 19.78], [-2.04, 2.04, 19.75], [-4.05, 2.04, 20.99], [-0.38, 8.45, 23.73], [-1.46, 1.26, 23.54], [-6.65, 6.29, 36.59], [-0.57, 3.25, 35.28], [-6.65, 6.29, 33.56], [-0.57, 3.25, 32.02], [-6.65, 6.29, 30.34], [-0.56, 3.24, 28.78], [-6.61, 6.29, 27.01], [-0.63, 3.19, 25.62], [-4.62, 10.34, 36.59], [1.46, 7.3, 35.28], [-4.62, 10.34, 33.56], [1.46, 7.31, 32.02], [-4.62, 10.35, 30.35], [1.46, 7.3, 28.79], [-4.6, 10.32, 27.07], [1.28, 7.47, 25.57], [-5.63, 3.25, 36.59], [-7.66, 4.26, 35.28], [-5.63, 3.25, 33.56], [-7.66, 4.27, 32.02], [-5.64, 3.26, 30.34], [-7.65, 4.26, 28.73], [-5.62, 3.24, 27.03], [-7.66, 4.05, 25.39], [-2.6, 4.26, 36.59], [-4.62, 5.28, 35.28], [-2.59, 4.26, 33.56], [-4.62, 5.28, 32.02], [-2.6, 4.26, 30.35], [-4.63, 5.28, 28.75], [-2.61, 4.29, 27.07], [-4.54, 5.31, 25.44], [-3.61, 7.3, 36.59], [-5.63, 8.32, 35.28], [-3.61, 7.3, 33.56], [-5.63, 8.32, 32.02], [-3.61, 7.3, 30.37], [-5.63, 8.32, 28.75], [-3.59, 7.31, 27.21], [-5.43, 8.33, 25.48], [-0.57, 8.31, 36.59], [-2.59, 9.33, 35.28], [-0.57, 8.32, 33.56], [-2.59, 9.33, 32.02], [-0.57, 8.32, 30.37], [-2.59, 9.33, 28.76], [-0.6, 8.32, 27.2], [-2.47, 9.23, 25.35], [-1.58, 1.22, 36.59], [-3.61, 2.24, 35.28], [-1.58, 1.23, 33.56], [-3.61, 2.24, 32.02], [-1.58, 1.23, 30.35], [-3.61, 2.25, 28.75], [-1.61, 1.22, 27.11], [-3.7, 2.35, 25.32], [0.44, 5.27, 36.59], [-1.58, 6.29, 35.28], [0.45, 5.28, 33.56], [-1.58, 6.29, 32.02], [0.45, 5.27, 30.35], [-1.58, 6.28, 28.79], [0.46, 5.28, 27.07], [-1.62, 6.35, 25.49]], "relaxed_positions_A": [[-4.05, 4.05, 6.61], [-4.06, 6.07, 7.81], [-2.03, 4.05, 9.46], [-4.05, 4.05, 10.65], [-2.03, 6.08, 10.68], [-4.05, 6.08, 11.91], [-2.03, 4.05, 13.44], [-4.05, 4.05, 15.18], [-2.03, 6.08, 15.18], [-4.05, 6.08, 16.92], [-2.03, 4.05, 18.45], [-4.06, 4.05, 19.74], [-2.03, 6.09, 19.78], [-4.08, 6.08, 20.99], [-4.28, 3.99, 23.22], [-1.86, 4.01, 23.19], [-4.05, 8.1, 6.61], [-4.06, 10.12, 7.81], [-2.03, 8.1, 9.46], [-4.05, 8.1, 10.65], [-2.03, 10.13, 10.68], [-4.05, 10.13, 11.91], [-2.03, 8.1, 13.44], [-4.05, 8.1, 15.18], [-2.03, 10.13, 15.18], [-4.05, 10.13, 16.92], [-2.03, 8.1, 18.45], [-4.02, 8.07, 19.62], [-2.0, 10.12, 19.7], [-4.07, 10.08, 20.78], [-3.52, 7.2, 23.87], [2.85, 6.44, 23.56], [-4.05, 12.15, 6.61], [-0.01, 2.02, 7.81], [-6.08, 4.05, 9.46], [4.05, 8.1, 10.65], [-6.08, 6.08, 10.68], [0.0, 2.03, 11.91], [-6.08, 4.05, 13.44], [0.0, 0.0, 15.18], [-6.08, 6.08, 15.18], [0.0, 2.03, 16.92], [-6.08, 4.05, 18.45], [-8.11, 4.07, 19.7], [-6.07, 6.05, 19.67], [0.01, 2.09, 20.87], [-2.82, 10.71, 23.26], [-6.75, 6.2, 23.77], [0.0, 4.05, 6.61], [-0.01, 6.07, 7.81], [2.02, 4.05, 9.46], [-0.0, 4.05, 10.65], [2.03, 6.08, 10.68], [0.0, 6.08, 11.91], [2.03, 4.05, 13.44], [0.0, 4.05, 15.18], [2.03, 6.08, 15.18], [0.0, 6.08, 16.92], [2.03, 4.05, 18.45], [-0.03, 4.08, 19.62], [2.0, 6.11, 19.6], [0.03, 6.08, 20.92], [-6.05, 8.16, 22.17], [0.45, 5.15, 23.91], [0.0, 8.1, 6.61], [-0.01, 10.12, 7.81], [2.02, 8.1, 9.46], [-0.0, 8.1, 10.65], [-2.03, 2.03, 10.68], [-4.05, 2.03, 11.91], [2.03, 8.1, 13.44], [0.0, 8.1, 15.18], [-2.03, 2.03, 15.18], [-4.05, 2.03, 16.92], [2.03, 8.1, 18.45], [0.01, 8.12, 19.76], [-2.05, 2.04, 19.74], [-4.06, 2.04, 21.01], [-0.41, 8.36, 23.75], [-1.47, 1.21, 23.63], [-6.64, 6.27, 36.55], [-0.56, 3.23, 35.24], [-6.64, 6.27, 33.52], [-0.56, 3.24, 31.98], [-6.64, 6.27, 30.31], [-0.55, 3.23, 28.73], [-6.61, 6.27, 27.06], [-0.59, 3.16, 25.58], [-4.61, 10.32, 36.55], [1.47, 7.29, 35.24], [-4.61, 10.33, 33.52], [1.47, 7.29, 31.98], [-4.61, 10.33, 30.32], [1.47, 7.29, 28.75], [-4.6, 10.31, 27.06], [1.31, 7.42, 25.58], [-5.62, 3.23, 36.55], [-7.65, 4.25, 35.24], [-5.62, 3.24, 33.52], [-7.65, 4.25, 31.98], [-5.62, 3.24, 30.31], [-7.64, 4.24, 28.68], [-5.61, 3.23, 27.04], [-7.57, 4.02, 25.36], [-2.59, 4.25, 36.55], [-4.61, 5.26, 35.24], [-2.58, 4.25, 33.52], [-4.61, 5.26, 31.98], [-2.58, 4.25, 30.32], [-4.61, 5.25, 28.72], [-2.57, 4.25, 27.05], [-4.49, 5.28, 25.42], [-3.6, 7.28, 36.55], [-5.62, 8.3, 35.24], [-3.6, 7.29, 33.52], [-5.62, 8.3, 31.98], [-3.6, 7.29, 30.34], [-5.62, 8.3, 28.72], [-3.58, 7.29, 27.18], [-5.41, 8.23, 25.5], [-0.56, 8.3, 36.55], [-2.58, 9.31, 35.24], [-0.56, 8.3, 33.52], [-2.58, 9.32, 31.98], [-0.56, 8.31, 30.34], [-2.58, 9.32, 28.71], [-0.58, 8.31, 27.17], [-2.49, 9.21, 25.29], [-1.57, 1.21, 36.55], [-3.6, 2.22, 35.24], [-1.57, 1.21, 33.52], [-3.6, 2.22, 31.98], [-1.56, 1.21, 30.31], [-3.6, 2.23, 28.7], [-1.57, 1.2, 27.07], [-3.7, 2.31, 25.31], [0.45, 5.26, 36.55], [-1.57, 6.27, 35.24], [0.46, 5.26, 33.52], [-1.57, 6.28, 31.98], [0.46, 5.26, 30.32], [-1.57, 6.27, 28.72], [0.48, 5.26, 27.08], [-1.58, 6.38, 25.39]], "largest_force_eV_per_A": 0.068}, "notes_on_the_results": {"known_limit": "Against measurements of liquid metals on crystals with a gap, this method's works of separation did worse than predicting no change. They are those of ideal, clean faces, and can be many times the measured ones, above all on diamond, SiC and nitrides. ", "warnings": ["AgLaOS's bare levels, and so the dipole, are those of its partly filled plane, and may be far from a real surface's. So may the line-up, where the crystals hardly bond.", "The Fermi level has reached r²SCAN's own conduction band, whose carriers hold it back, so the barriers are less sure. The edges are read just behind the relaxed atoms.", "A negative barrier's size isn't reliable, since the edges were corrected after the charge had settled, and the k-mesh misses the band's extremum. It means that there is little or no barrier, and that the other is about the gap.", "The joined cell has rearranged, moving an atom of Ag in AgLaOS by 3.3 Å, and another search could end elsewhere.", "The crystals have begun to react or mix, and the values include that. These atoms have lost at least half of their shortest bonds to their own crystal, and are bonded to the other: 2 Ag of AgLaOS (from S to Hf) and 2 S of AgLaOS (from Ag to Hf).", "Alone, the slab of AgLaOS has rearranged, moving an atom of S by 4.4 Å. Its bare levels are that slab's, and the work is measured against it."]}, "run_times": ["structure search with the learned potential PET-MAD and D3 (144 atoms): 398 s on 16 vCPUs (AMD EPYC).", "r²SCAN+rVV10 potentials and edges of a bulk crystal in our DFT code (8 atoms): 13 s on 16 vCPUs (Intel Xeon).", "HSE06 band edges of a bulk crystal in our DFT code (8 atoms): 17 s on 16 vCPUs (Intel Xeon).", "r²SCAN+rVV10 relaxation of a slab in our DFT code, 5 runs (64 to 144 atoms): 165 to 1,004 s each on 16 vCPUs (Intel Xeon).", "r²SCAN+rVV10 single point of a slab in our DFT code, 5 runs (64 to 144 atoms): 204 to 983 s each on 16 vCPUs (Intel Xeon)."]}